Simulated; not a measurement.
{"formula": "PdZrTe2", "space_group": "P3m1", "property": "orbital make-up of the electronic states", "method": {"name": "r²SCAN+rVV10, with Löwdin's projections of the states", "program": "our DFT code", "known_error": "In our tests on 61 crystals, our DFT code and VASP agreed within 0.05 eV on a centre and 1 point on a share nine times in ten, but another choice of orbitals often changes a share by 10 to 60% of itself, and typically moves a centre by 0.1 eV, or by 0.3 for an early metal's d and 0.7 for a metal's p."}, "notes": ["Our DFT code projects the states on free atoms' orbitals, made orthogonal by Löwdin's method, and our own script averages over energy, so counts and shares are approximate.", "A shell's centre is the mean energy of the middle 80% of its filled states, over all its element's atoms, and its marks are the means around their 10% and 90% points. Its count includes its share of the bonds, so a formally empty shell has one too.", "Energies are from the valence-band top, and states are counted down to −12 eV, or −17 for Zr 4d, Te 5s and Te 5p. A shell may have gaps between its marks, so its centre is a mean and needn't be a level. Weight in a distant band can pull a mark far out, and the centre too.", "The shares of the highest filled and the lowest empty state are means over any states that are degenerate with them. Those within 0.3 eV can differ, since a flatter band nearby can outweigh that state.", "The rest of the states lies in shells that aren't named, such as most elements' outer s, or in no orbital, as between the atoms. Most metals' empty p shells aren't projected on, so their neighbours' counts and shares take in part of that weight.", "These states are calculated without spin–orbit coupling, which would split Te 5p.", "The remaining notes are on the crystal's structure and ground state.", "Without spin–orbit coupling, a narrow gap in r²SCAN+rVV10 of a compound of Sb, Te, Hg or Tl can be too wide as well as too narrow."], "caution": "The crystal's structure or ground state is in some doubt; see the notes after the results.", "values": {"filled_shells": {"Pd 4d": {"electrons_per_atom": 9.2, "centre_eV": -4.32, "lower_mark_eV": -5.5, "upper_mark_eV": -2.2}, "Zr 4d": {"electrons_per_atom": 2.8, "centre_eV": -3.22, "lower_mark_eV": null, "upper_mark_eV": -1.4}, "Te 5s": {"electrons_per_atom": 1.8, "centre_eV": -11.85, "lower_mark_eV": -12.3, "upper_mark_eV": -7.8}, "Te 5p": {"electrons_per_atom": 4.4, "centre_eV": -3.33, "lower_mark_eV": -5.5, "upper_mark_eV": -1.5}}, "shares_within_0.3_eV_of_the_valence_band_top_percent": {"Te 5p": 59, "Pd 4d": 19, "Zr 4d": 18, "Te 5s": 1, "the rest": 3}, "shares_within_0.3_eV_of_the_conduction_band_bottom_percent": {"Zr 4d": 67, "Te 5p": 17, "Pd 4d": 10, "Te 5s": 1, "the rest": 5}, "shares_of_the_highest_filled_state_percent": {"Te 5p": 57, "Zr 4d": 21, "Pd 4d": 18, "Te 5s": 1, "the rest": 4}, "shares_of_the_lowest_empty_state_percent": {"Zr 4d": 68, "Te 5p": 14, "Pd 4d": 10, "Te 5s": 2, "the rest": 6}}, "structure": {"cell": {"a": 4.295, "c": 7.012}, "sites": [["Pd", "1a", 0, 0, 0], ["Zr", "1b", "1/3", "2/3", 0.1533], ["Te", "1a", 0, 0, 0.3862], ["Te", "1c", "2/3", "1/3", 0.8443]], "relaxed_in": "r²SCAN+rVV10", "starting_structure": "a guess, made by putting other elements into another crystal's structure, and relaxing or resizing it with learned potentials"}, "ground_state": {"method": "r²SCAN+rVV10", "program": "our DFT code", "energy_above_hull_meV_per_atom": 0, "magnetic_order": "none"}, "notes_on_the_results": {"notes": ["Part of Zr 4d lies far down, among the s bands, which pull its lower mark down to −7.1 eV, so that isn't given as a value.", "The remaining notes are on the crystal's structure and ground state.", "The crystal's relaxation began in space group Cm with 4 atoms in the primitive cell, and ended within 0.03 Å of the higher symmetry of space group P3m1.", "Learned potentials relaxed some other structures of this formula and put them higher, and DFT didn't calculate them, so one may still be lower."]}, "run_times": {"this_property": ["Our DFT code, r²SCAN+rVV10 single point with density of states (4 atoms, 256 k-points, 1,800-point k-mesh for the density of states): 20 s on 16 vCPUs (AMD EPYC)."]}}